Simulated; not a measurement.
{"series": "Pairs of N on a site of C with a defect on a site of C in diamond, at the charge +2", "what_changes": "the partner", "about": "These values are gathered from the members' own records, and the series may have further members that aren't given here. A pair of members is compared in the methods that have both. The methods disagree on it if two put it in opposite orders, each by more than any stated margin, and it's otherwise too close to tell if one is within that margin. Signs are counted likewise. A percentage is null where the mean size is within the margin. Agreement between methods doesn't show that they're right.", "quantities": [{"quantity": "the relaxation volume with the Fermi level tied to the conduction band's edge, in Å³", "methods_and_checks": ["Plane-wave PAW DFT, from supercells' stresses, with each method on its own lattice. Against measurements, and as a share of their mean size, HSE06 missed the volumes of 12 dopants in Si, Ge, GaAs and diamond by 20% on average, the pressure shifts of 16 levels in Si, Ge, GaAs and InP by 19%, and the traceless dipoles of 6 defects in Si and diamond by 26%, with every clear sign right. Most of those levels' shifts are largely the band's own. No other host was checked, and so no oxide or nitride."], "members": [{"member": "As on a site of C", "note": "In the search this pair lay above its separated parts at every Fermi level, so it isn't bound, and would last only while they can't move.", "HSE06": 12.3, "DD-r²SCAN": 12.4, "r²SCAN": 12.7}, {"member": "S on a site of C", "HSE06": 10.3, "DD-r²SCAN": 10.5, "r²SCAN": 10.7}], "agreement": {"margin": 0.7, "all methods": {"on_each_member's_sign": {"agree": 2, "disagree": 0}, "on_each_pair's_order": {"agree": 1, "disagree": 0}}, "DD-r²SCAN against HSE06": {"on_each_member's_sign": {"agree": 2, "disagree": 0}, "on_each_pair's_order": {"agree": 1, "disagree": 0}, "mean_difference": 0.15, "mean_absolute_difference_as_percent_of_the_mean_size": 1.3, "mean_absolute_difference_in_changes_between_members_as_percent_of_their_mean_size": 5.0}, "r²SCAN against HSE06": {"on_each_member's_sign": {"agree": 2, "disagree": 0}, "on_each_pair's_order": {"agree": 1, "disagree": 0}, "mean_difference": 0.4, "mean_absolute_difference_as_percent_of_the_mean_size": 3.5, "mean_absolute_difference_in_changes_between_members_as_percent_of_their_mean_size": 0.0}}}]}